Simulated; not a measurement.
{"reaction": "MoO2(acac)2 + SiH4 → MoO(SiH3)(acac)2(OH)", "what": "Addition in the gas: the H–SiH3 bond of SiH4 adds across Mo=O, with SiH3 going to Mo.", "abbreviations": {"acac": "acetylacetonate, C5H7O2"}, "about": "One reaction of two uncharged molecules in the gas. The first is a precursor for atomic layer or chemical vapour deposition, a fragment of one or the product of its earlier exchanges, and the other a co-reactant, etchant, by-product or radical that it may meet. Such reactions run where doses overlap, and are only analogues of those on a surface. The reaction was listed by rule, so the same pair may react faster in another way, and its molecules may never have been made. Each is taken as a monomer, though some, such as BH3 and many of Al's, dimerise. Formulas show which atoms are joined, and no multiple bonds.", "method": {"program": "PySCF 2.15.1, in Gaussian basis sets with density fitting. Elements beyond Kr have scalar-relativistic core potentials, and lighter ones no relativity.", "search": "The learned potential OrbMol-v2 searched each molecule's shapes, conformers and spins. It sought the path from random guesses with the bonds half made, and by drawing the free molecules together, and followed each saddle down on both sides. Isomers of one complex are taken to interconvert freely.", "structures": "The lowest few forms of each molecule and the lowest path's saddles were relaxed in ωB97X-D3(BJ), in def2-TZVP with def2-SVP on C and H. So were that path's intermediates, and the reactants' complex and the deepest one where the potential binds them by over 34 kJ/mol, in one whole spin. That functional also gave the harmonic vibrations (by finite differences), the dipoles, the Mayer bond orders and the Hirshfeld charges, whose free atoms are spherical, spin-restricted Hartree–Fock ones."}, "no_result": "No minimum was found in which MoO(SiH3)(acac)2(OH) stays as it's written. In ωB97X-D3(BJ) the lowest of its 3 starts relaxed to a form in which a new O–Si bond has formed. So no path was sought.", "run_times": ["search over shapes, conformers and spins, with the learned potential OrbMol-v2, 2 runs (31 to 36 atoms): 189 to 243 s each on 16 vCPUs (AMD EPYC).", "ωB97X-D3(BJ) relaxations and vibrations, and single points in four functionals, in PySCF, 2 runs (31 to 36 atoms): 2,105 to 3,719 s each on 32 vCPUs (AMD EPYC).", "search over shapes, conformers and spins, with the learned potential OrbMol-v2 (5 atoms): 13 s on 4 vCPUs (Intel Xeon).", "ωB97X-D3(BJ) relaxations and vibrations, and single points in four functionals, in PySCF (5 atoms): 24 s on 4 vCPUs (AMD EPYC)."]}